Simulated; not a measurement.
{"series": "Adsorption of compounds of Al on hydroxylated α-Al₂O₃(1-102), with 4.1 terminal OH and 4.1 bridging OH per nm²", "what_changes": "the ligands", "about": "These values are gathered from the members' own records, and the series may have further members that aren't given here. A pair of members is compared in the methods that have both. The methods disagree on it if two put it in opposite orders, each by more than any stated margin, and it's otherwise too close to tell if one is within that margin. Signs are counted likewise. A percentage is null where the mean size is within the margin. Agreement between methods doesn't show that they're right.", "quantities": [{"quantity": "adsorption energy, in eV", "methods_and_checks": ["Plane-wave PAW DFT, with one adsorbate in a periodic slab's cell. A learned potential proposed the poses, r²SCAN+rVV10 relaxed the best, and the other functionals took its lowest structure, which they relaxed again on metals and left as it was elsewhere, so another form may be lower in them. Each value is for the lowest structure found in which the adsorbate stays whole, counted from the clean slab and the free adsorbate, and is negative for binding. A member that reacted in every start, or in effect in its lowest structure, is missing. Reactions weren't searched for and no barrier was calculated, so a member with no remark on a lower product may be only metastable too. Members can also differ in their cell, as each one's coverage shows, and unlike surfaces in their slab's thickness and in how fully they're ended."], "members": [{"member": "AlCl3", "note": "0.8 per nm²; Al bonded to the surface's O at 1.84 Å, hydrogen-bonded, with 1 Al–Cl bond much stretched, with 1 O–H bond of the slab opened; counted from a metastable form of the clean slab; counted from the monomer, though its vapour can be largely dimers; its class is unchecked against measurements; its own record has a doubt", "r²SCAN+rVV10": -3.47, "rev-vdW-DF2": -2.99, "RPBE-D3": -2.83, "HSE06-D3": -3.66, "ωB97M-V": -3.5}, {"member": "AlMe2Cl", "note": "0.8 per nm²; Al bonded to the surface's O at 1.85 Å, hydrogen-bonded; counted from a metastable form of the clean slab; counted from the monomer, though its vapour can be largely dimers; its class is unchecked against measurements", "r²SCAN+rVV10": -2.42, "rev-vdW-DF2": -2.08, "RPBE-D3": -2.04, "HSE06-D3": -2.53, "ωB97M-V": -2.43}, {"member": "AlMe3", "note": "0.8 per nm²; Al bonded to the surface's O at 1.90 Å; counted from a metastable form of the clean slab; counted from the monomer, though its vapour can be largely dimers; the search also met a lower product of a reaction, at -2.45 eV in r²SCAN+rVV10; its class is unchecked against measurements", "r²SCAN+rVV10": -1.87, "rev-vdW-DF2": -1.54, "RPBE-D3": -1.58, "HSE06-D3": -1.95, "ωB97M-V": -1.88}], "agreement": {"margin": 0.05, "all methods": {"on_each_member's_sign": {"agree": 3, "disagree": 0}, "on_each_pair's_order": {"agree": 3, "disagree": 0}}, "rev-vdW-DF2 against r²SCAN+rVV10": {"on_each_member's_sign": {"agree": 3, "disagree": 0}, "on_each_pair's_order": {"agree": 3, "disagree": 0}, "mean_difference": 0.383, "mean_absolute_difference_as_percent_of_the_mean_size": 14.8, "mean_absolute_difference_in_changes_between_members_as_percent_of_their_mean_size": 9.4}, "RPBE-D3 against r²SCAN+rVV10": {"on_each_member's_sign": {"agree": 3, "disagree": 0}, "on_each_pair's_order": {"agree": 3, "disagree": 0}, "mean_difference": 0.437, "mean_absolute_difference_as_percent_of_the_mean_size": 16.9, "mean_absolute_difference_in_changes_between_members_as_percent_of_their_mean_size": 21.9}, "HSE06-D3 against r²SCAN+rVV10": {"on_each_member's_sign": {"agree": 3, "disagree": 0}, "on_each_pair's_order": {"agree": 3, "disagree": 0}, "mean_difference": -0.127, "mean_absolute_difference_as_percent_of_the_mean_size": 4.9, "mean_absolute_difference_in_changes_between_members_as_percent_of_their_mean_size": 6.9}, "ωB97M-V against r²SCAN+rVV10": {"on_each_member's_sign": {"agree": 3, "disagree": 0}, "on_each_pair's_order": {"agree": 3, "disagree": 0}, "mean_difference": -0.0167, "mean_absolute_difference_as_percent_of_the_mean_size": 0.6, "mean_absolute_difference_in_changes_between_members_as_percent_of_their_mean_size": 1.3}}}]}